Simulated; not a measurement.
{"property": "nucleation of a metal on a surface: a small cluster, flat against heaped", "metal": "Cu", "atoms": 2, "substrate": "monolayer h-BN", "series": ["Cu clusters on monolayer h-BN, by the number of atoms", "Clusters of 2 atoms on monolayer h-BN, by the metal", "Clusters of 2 Cu atoms, by the substrate"], "slab": "It's one free-standing layer. Its cell has 50 atoms.", "method": "Plane-wave PAW DFT in our DFT code, with a dipole correction, a 2×2 k-mesh and 0.03 eV of Gaussian smearing, from which the energies are extrapolated to none. r²SCAN+rVV10 (cutoff 510 eV) chose the structures. PBEsol (510 eV) and rev-vdW-DF2 (510 eV) relaxed those again wherever they give a value, with no wider search. Each of these has its own lattice constant. HSE06+D3(BJ) (510 eV) gives single points on r²SCAN+rVV10's structures. In our DFT code each final energy had a search for lower electronic states with collinear spins, which doesn't try every magnetic order. There is no spin–orbit, zero-point or thermal term, and no vibrations were calculated. The free atom is in each method's lowest state, which needn't be the real atom's.", "search": "The learned potentials PET-MAD-S v1.6.0 and PET-OMat-S v1.0.0 (with D3) and a third one relaxed 382 random, grown and altered starts, and any that split or came within 4.3 Å of its periodic image was dropped. r²SCAN+rVV10 at 450 eV on a 1×1 k-mesh shifted off Γ began to relax 5 of their low structures, and went on with 4, of which 2 had the full settings. A potential also chose some of the relaxations' steps, but every structure here ends on DFT's own forces (at most 0.06 eV/Å, or 0.08 in the other relaxed methods).", "definitions": "A cluster is heaped if an atom sits on top of others, or stands over 1.2 Å above one and clearly further from the slab, so an upright one counts. Any other is called flat, and can be tilted, puckered or even three-dimensional. Either may be a saddle. One under which a bond of the slab has parted counts apart, as reacted. Reactions, alloying and defects weren't searched for. But for their difference, the energies are of the lower of flat and heaped, and a positive binding is a gain.", "known_errors": "This method missed our own marks against measurements. In r²SCAN+rVV10, dimers' binding on metals had a median error of 47% (0.09 eV; always guessing the measured median gives 34%), too strong in 6 of 14, with the right sign in 10 of 11 changes over 0.1 eV. Lone atoms' binding, nearly all on metals, had a median error of 26% (0.53 eV; always guessing the measured median gives 15%), too strong in 21 of 26, with the right sign in 48 of 62 changes over 0.1 eV. Whether the flat cluster of six is the lower gave the observed wetting in 50 of 59 pairs, and wrongly said 'wets' in 9 and 'does not wet' in 0, while guessing that metals alone are wetted gets 50. No nitride, silica or passivated face was among these. A search of twice the effort from another seed, on 25 random pairs of this sort, ended over 0.1 eV lower for 8 of 129 structures and as much higher for 1 (by at most 1.2 eV, or 11% of that one's binding against free atoms). It found 6 forms that the first hadn't, and missed 3. With a denser mesh (and a metal one layer thicker) or a wider sheet, the binding per atom of 12 clusters of four against free atoms moved by at most 0.09 eV (2%). Heaped less flat moved by at most 0.11 eV (10% of its mean size), but for one case whose new search missed the lowest heap, by 2.0 eV.", "energies_eV": {"binding per atom, against lone adatoms": {"r²SCAN+rVV10": 1.08, "PBEsol": 1.21, "rev-vdW-DF2": 1.15, "HSE06+D3(BJ)": 1.1}, "binding of the last atom, against a lone adatom": {"r²SCAN+rVV10": 2.16, "PBEsol": 2.42, "rev-vdW-DF2": 2.31, "HSE06+D3(BJ)": 2.2}, "energy per atom over the bulk metal": {"r²SCAN+rVV10": 2.48, "PBEsol": 2.39, "rev-vdW-DF2": 2.09}, "binding per atom, against free atoms": {"r²SCAN+rVV10": 1.65, "PBEsol": 1.69, "rev-vdW-DF2": 1.51, "HSE06+D3(BJ)": 1.34}}, "agreement_on_the_sign": {"binding per atom, against lone adatoms": "all 4 methods agree"}, "forms_not_found": {"flat": "Of the flat structures that r²SCAN+rVV10 followed, 2 became heaped."}, "structures_in_r²SCAN+rVV10": {"surface_cell_ang": [[12.5, 0.0], [6.25, 10.82]], "heaped": {"shape": "a line", "raised_atoms": 1, "distances_between_neighbours_ang": [2.19], "each_atom's_nearest_in_the_slab_ang": ["N 4.21", "N 2.02"], "heights_over_the_clean_slab's_highest_atom_but_H_ang": [4.29, 2.1], "largest_move_of_a_slab_atom_but_H_ang": 0.07, "bader_charge_e": 0.0, "atoms'_Hirshfeld_moments_muB": [0.0, 0.0], "moment_of_the_cell_muB": 0.0, "highest_filled_and_lowest_empty_level_on_the_mesh_from_the_vacuum_eV": [-4.57, -1.78], "binding_within_the_cluster_lifted_off_and_frozen_eV": 2.26, "binding_of_that_frozen_cluster_to_the_slab_eV": 1.05, "distance_to_its_periodic_image_ang": 12.5, "atoms_from_its_middle_ang": ["Cu 0.00 0.00 1.10", "Cu 0.00 0.00 -1.10"], "nearest_slab_atoms_ang": ["N 0.00 0.00 -3.12", "B -1.26 -0.73 -3.15", "B 1.27 -0.73 -3.15", "B 0.00 1.47 -3.15", "N -1.25 -2.16 -3.19", "N -2.50 0.01 -3.19", "N 1.26 -2.16 -3.19", "N -1.25 2.17 -3.19", "N 2.51 0.00 -3.19", "N 1.26 2.17 -3.19"]}}, "states_in_HSE06+D3(BJ)": {"heaped": {"moment_of_the_cell_muB": 0.0, "highest_filled_and_lowest_empty_level_on_the_mesh_from_the_vacuum_eV": [-5.15, -1.52]}, "clean slab": {"band_edges_from_the_vacuum_on_a_3x3_mesh_through_Gamma_eV": [-6.57, -0.9]}}, "lone_adatom": {"binding_against_the_free_atom_eV": {"r²SCAN+rVV10": 0.57, "PBEsol": 0.48, "rev-vdW-DF2": 0.36, "HSE06+D3(BJ)": 0.24}, "in_r²SCAN+rVV10": {"each_atom's_nearest_in_the_slab_ang": ["N 2.09"], "heights_over_the_clean_slab's_highest_atom_but_H_ang": [2.15], "largest_move_of_a_slab_atom_but_H_ang": 0.06, "bader_charge_e": 0.01, "atoms'_Hirshfeld_moments_muB": [0.8], "moment_of_the_cell_muB": 1.0, "highest_filled_and_lowest_empty_level_on_the_mesh_from_the_vacuum_eV": [-4.33, -2.77]}}, "free_atom's_unpaired_electrons": {"r²SCAN+rVV10": 1.0, "PBEsol": 1.0, "rev-vdW-DF2": 1.0, "HSE06+D3(BJ)": 1.0, "r²SCAN+rVV10 in VASP": 1.0}, "bulk_metal_cohesive_energy_eV": {"r²SCAN+rVV10": 4.14, "PBEsol": 4.08, "rev-vdW-DF2": 3.6}, "clean_slab_in_r²SCAN+rVV10": {"band_edges_from_the_vacuum_on_a_3x3_mesh_through_Gamma_eV": [-6.04, -0.84]}, "run_times": ["relaxations with a learned potential, and not DFT, 3 runs (51 to 52 atoms): 3 to 12 s each on one shared H100.", "search for a cluster's structures on the learned potential PET-MAD-S v1.6.0, 2 runs (51 to 52 atoms): 62 to 198 s each on 8 vCPUs (AMD EPYC, Intel Xeon).", "search for a cluster's structures on the learned potential PET-OMat-S v1.0.0, 2 runs (51 to 52 atoms): 81 to 128 s each on 8 vCPUs (AMD EPYC, Intel Xeon).", "r²SCAN+rVV10 points of a first look at a cluster (first steps chosen on PET-MAD-S v1.6.0, corrected to them), in our DFT code, 5 runs (51 to 52 atoms): 40 to 50 s each on 8 vCPUs (AMD EPYC).", "r²SCAN+rVV10 points of a first look at a cluster (first steps chosen on PET-OMat-S v1.0.0, corrected to them), in our DFT code, 4 runs (51 to 52 atoms): 37 to 46 s each on 8 vCPUs (AMD EPYC).", "r²SCAN+rVV10 points of a first look at a cluster, in our DFT code, 2 runs (51 to 52 atoms): 33 to 40 s each on 8 vCPUs (AMD EPYC).", "r²SCAN+rVV10 points that relax a cluster, in our DFT code, 2 runs (51 to 52 atoms): 34 to 71 s each on 8 vCPUs (AMD EPYC).", "r²SCAN+rVV10 points that relax a cluster (first steps chosen on PET-MAD-S v1.6.0, corrected to them), in our DFT code, 3 runs (51 to 52 atoms): 43 to 78 s each on 8 vCPUs (AMD EPYC).", "r²SCAN+rVV10 points that relax a cluster (first steps chosen on PET-OMat-S v1.0.0, corrected to them), in our DFT code, 3 runs (51 to 52 atoms): 29 to 67 s each on 8 vCPUs (AMD EPYC).", "r²SCAN+rVV10 points that relax a cluster, with the search for lower states, in our DFT code, 2 runs (51 to 52 atoms): 81 to 99 s each on 16 vCPUs (AMD EPYC).", "r²SCAN+rVV10 points that relax a cluster, with the search for lower states (first steps chosen on PET-OMat-S v1.0.0, corrected to them), in our DFT code, 2 runs (51 to 52 atoms): 64 to 115 s each on 16 vCPUs (AMD EPYC).", "PBEsol points that relax a cluster, with the search for lower states, in our DFT code, 2 runs (51 to 52 atoms): 37 to 50 s each on 16 vCPUs (AMD EPYC).", "rev-vdW-DF2 points that relax a cluster, with the search for lower states, in our DFT code, 2 runs (51 to 52 atoms): 60 to 66 s each on 16 vCPUs (AMD EPYC).", "HSE06+D3(BJ) single point of a cluster on its slab, with the search for lower states, in our DFT code, 2 runs (51 to 52 atoms): 19 to 24 s each on one H200.", "r²SCAN+rVV10 single points of a cluster lifted off its slab, with the search for lower states, in our DFT code (2 atoms): 30 s on 8 vCPUs (AMD EPYC).", "r²SCAN+rVV10 scan of a sheet's lattice constant in our DFT code (2 atoms): 7 s on 8 vCPUs (AMD EPYC).", "r²SCAN+rVV10 relaxation of a clean slab in our DFT code (50 atoms): 45 s on 16 vCPUs (AMD EPYC).", "test of whether clusters break a slab's bonds, on the learned potential PET-MAD-S v1.6.0 (54 atoms): 101 s on 4 vCPUs (Intel Xeon).", "test of whether clusters break a slab's bonds, on the learned potential PET-OMat-S v1.0.0 (54 atoms): 77 s on 4 vCPUs (Intel Xeon).", "PBEsol scan of a sheet's lattice constant in our DFT code (2 atoms): 7 s on 8 vCPUs (AMD EPYC).", "PBEsol relaxation of a clean slab in our DFT code, 2 runs (50 atoms): 6 to 28 s each on 16 vCPUs (AMD EPYC).", "rev-vdW-DF2 scan of a sheet's lattice constant in our DFT code (2 atoms): 8 s on 8 vCPUs (AMD EPYC).", "rev-vdW-DF2 relaxation of a clean slab in our DFT code, 2 runs (50 atoms): 8 to 46 s each on 16 vCPUs (AMD EPYC).", "r²SCAN+rVV10 single point of a clean slab, with the search for lower states, in our DFT code (50 atoms): 43 s on 16 vCPUs (AMD EPYC).", "r²SCAN+rVV10 states of a free atom in our DFT code (1 atoms): 30 s on 8 vCPUs (AMD EPYC).", "r²SCAN+rVV10 relaxation of a bulk metal in our DFT code (1 atoms): 10 s on 8 vCPUs (AMD EPYC).", "r²SCAN+rVV10 single point of a clean slab, for its band edges, in our DFT code (50 atoms): 10 s on one H200.", "PBEsol single point of a clean slab, with the search for lower states, in our DFT code (50 atoms): 32 s on 16 vCPUs (AMD EPYC).", "PBEsol states of a free atom in our DFT code (1 atoms): 11 s on 8 vCPUs (AMD EPYC).", "PBEsol relaxation of a bulk metal in our DFT code (1 atoms): 8 s on 8 vCPUs (AMD EPYC).", "rev-vdW-DF2 single point of a clean slab, with the search for lower states, in our DFT code (50 atoms): 36 s on 16 vCPUs (AMD EPYC).", "rev-vdW-DF2 states of a free atom in our DFT code (1 atoms): 20 s on 8 vCPUs (AMD EPYC).", "rev-vdW-DF2 relaxation of a bulk metal in our DFT code (1 atoms): 8 s on 8 vCPUs (AMD EPYC).", "HSE06+D3(BJ) single point of a clean slab, with the search for lower states, in our DFT code (50 atoms): 21 s on one H100.", "HSE06+D3(BJ) states of a free atom in our DFT code (1 atoms): 29 s on 8 vCPUs (AMD EPYC).", "HSE06+D3(BJ) single point of a clean slab, for its band edges, in our DFT code (50 atoms): 11 s on one H200."]}